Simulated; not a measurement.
{"property": "segregation of a dopant, solute or vacancy to a planar fault", "host": "SiC", "host_structure": "4H", "fault": "triple Shockley stacking fault (5,3) on (0 0 0 1)", "guest": "Se on a site of Si, neutral", "series": ["Guests on sites of Si at the triple Shockley stacking fault (5,3) on (0 0 0 1) in 4H-SiC"], "definition": "A segregation energy is that of the cell with the guest at a site, less that with it at the reference, 13.5 Å from the fault's middle. A negative one means that the fault binds the guest. The fault's numbers are Zhdanov's, counted towards the Si face. The record is for this charge alone, which needn't be the stable one. The perfect crystal has two unlike sites, and the reference is the lower, which is cubic. Far from the fault the hexagonal one lies 0.286 eV higher in r²SCAN, and that much of such a site's energy isn't the fault's doing.", "method": "r²SCAN in VASP 6.6.1, with plane waves and PAW, in a fixed periodic cell of 288 sites, in which the faults lie 30 Å apart and the guest 10.7 Å from its images. The learned potential PET-MAD, which knows no charge, relaxed 24 starts, with the guest or its neighbours pushed off each site. r²SCAN relaxed every atom, from each ideal site, and from six pushes of the guest or a neighbour, shaken and without symmetry. It took the PAW files C, Si and Se, and our own optimiser moved the atoms. Any Bader charges are critic2's, on VASP's grid, and any moments are within the PAW spheres. The plane waves had a cutoff of 500 eV, with Gaussian smearing of 0.01 eV, and energies are taken to zero width. The k-mesh was 2×2×1, shifted off Γ. Each final structure was run with and without spin, unless it had closed shells and a gap of over 0.4 eV, and the lower state kept. HSE06 and PBEsol repeated the main sites as single points on r²SCAN's structures, at 500 and 500 eV. The structures were scaled by 1.001 for PBEsol, which brings the pure host to that functional's own volume. HSE06 began from r²SCAN's spin, at the one k-point (¼, ¼, ¼) and with a coarser grid for the orbitals, and its energies add r²SCAN's change from those to its own mesh and grid. There is no spin–orbit coupling, and no vibration or temperature. Neighbours are listed out to 2.30 Å, or to 1.22 times the nearest one's distance if that is more. The clean fault's and the perfect crystal's values are from smaller cells, with their own meshes and cutoffs.", "known_errors": "No segregation energy has been checked against a measurement. Wider or longer cells moved ten guests' energies by 0.003 eV (3%) on average, and at most by 0.019. A search with about three times the starts, and harder shakes, changed one of 32 cases drawn at random by over 0.01 eV: an interstitial H, by 0.08. None of those guests had a lone pair. Any checks and tests that are quoted were made in another program, our DFT code, on like cells. On 33 cases in semiconductors, the two programs' segregation energies differed on average by 0.005 eV (2%) in r²SCAN and 0.004 (2%) in HSE06, and at most by 0.04 of 1.5 eV.", "doubts": ["Some of these results are doubtful; see the notes after them."], "lowest_site_near_the_fault": {"height_ang": 4.09}, "sites": [{"height_ang": -0.95, "r2SCAN": {"without_the_guest": {"stacking": "cubic", "neighbours_ang": "4 C at 1.884"}, "neighbours_ang": "3 C at 1.941", "move_off_the_site_ang": 0.51, "bader_charge_e": 0.4, "gap_on_a_mesh_that_misses_the_band_edges_eV": 0.92}}, {"height_ang": 1.57, "r2SCAN": {"without_the_guest": {"stacking": "hexagonal", "neighbours_ang": "3 C at 1.885, 1 C at 1.893"}, "neighbours_ang": "3 C at 1.954", "move_off_the_site_ang": 0.53, "bader_charge_e": 0.4, "gap_on_a_mesh_that_misses_the_band_edges_eV": 0.86}}, {"height_ang": -3.46, "r2SCAN": {"without_the_guest": {"stacking": "cubic", "neighbours_ang": "3 C at 1.883, 1 C at 1.888"}, "neighbours_ang": "2 C at 1.948, 1 C at 1.954", "move_off_the_site_ang": 0.48, "bader_charge_e": 0.4, "gap_on_a_mesh_that_misses_the_band_edges_eV": 0.88}}, {"height_ang": 4.09, "r2SCAN": {"without_the_guest": {"stacking": "cubic", "neighbours_ang": "4 C at 1.884"}, "neighbours_ang": "3 C at 1.983, 1 C at 2.418", "move_off_the_site_ang": 0.06, "bader_charge_e": 0.7, "gap_on_a_mesh_that_misses_the_band_edges_eV": 0.62}}, {"height_ang": -13.53, "role": "the reference", "stands_at_eV": 0.0, "r2SCAN": {"without_the_guest": {"stacking": "cubic", "neighbours_ang": "4 C at 1.884"}, "neighbours_ang": "2 C at 1.990, 1 C at 1.995, 1 C at 2.403", "move_off_the_site_ang": 0.05, "bader_charge_e": 0.7, "gap_on_a_mesh_that_misses_the_band_edges_eV": 0.5}}, {"height_ang": 14.15, "r2SCAN": {"without_the_guest": {"stacking": "hexagonal", "neighbours_ang": "3 C at 1.885, 1 C at 1.892"}, "neighbours_ang": "1 C at 2.097, 2 C at 2.117, 1 C at 2.127", "move_off_the_site_ang": 0.03, "bader_charge_e": 0.7, "gap_on_a_mesh_that_misses_the_band_edges_eV": 0.31}}], "relaxation_volume_at_the_reference_from_the_cell's_pressure_r2SCAN_ang3": 8.8, "clean_fault_r2SCAN": {"energy_mJ_per_m2": -3.8, "expansion_along_the_normal_ang": -0.014, "volume_for_each_site_ang3": 10.31}, "perfect_crystal_r2SCAN": {"space_group": "P6_3mc (186)", "unstrained_cell_to_which_the_indices_refer": {"a_ang": 3.076, "b_ang": 3.076, "c_ang": 10.071, "alpha": 90.0, "beta": 90.0, "gamma": 120.0}, "bulk_modulus_at_fixed_shape_and_sites_GPa": 228, "unstrained_gap_on_its_own_denser_mesh_eV": 2.61}, "structures_r2SCAN": {"about": "The atoms are those nearest the guest, in Å from it, with z along the fault's normal.", "cell_ang": [[9.228, -5.328, 0.0], [0.0, 10.655, 0.0], [-1.538, -0.888, 30.199]], "at_a_height_of_-0.95_ang": ["Se 0.000 0.000 0.000", "C -1.676 -0.967 -0.152", "C 0.000 1.935 -0.152", "C 1.676 -0.968 -0.152", "C 0.001 0.001 2.488", "Si -1.544 -0.891 -2.054", "Si -0.001 1.781 -2.054", "Si 1.542 -0.891 -2.054", "Si 1.567 2.697 0.539", "Si 3.119 0.009 0.539", "Si -1.552 -2.706 0.539", "Si 1.552 -2.706 0.539", "Si -3.119 0.009 0.539", "Si -1.567 2.697 0.539", "C -1.552 0.895 -2.647", "C -0.001 -1.791 -2.647", "C 1.550 0.895 -2.648"], "at_the_reference": ["Se 0.000 0.000 0.000", "C 1.622 0.939 -0.668", "C 0.000 -1.875 -0.669", "C 0.018 -0.009 1.995", "C -1.954 1.130 -0.823", "Si 1.540 -2.683 -0.016", "Si 3.094 0.009 -0.016", "Si -1.591 -0.880 2.506", "Si -0.032 1.820 2.506", "Si -1.603 -2.651 -0.025", "Si 1.495 2.715 -0.025", "Si 1.558 -0.898 2.535", "Si -0.042 -1.756 -2.573", "Si 1.501 0.916 -2.573", "C -0.064 0.038 -3.146", "Si -3.182 0.058 -0.062", "Si -1.640 2.730 -0.062", "Si -1.664 0.962 -2.577"]}, "notes_on_the_results": {"doubts": ["The lowest form found isn't the same at every site, so a lower one may have been missed at some.", "The guest or a neighbour lies off its site at the reference, and some sites have another form or direction, which feels its images differently. In five such cases, our DFT code's r²SCAN energies in a cell with twice the sites differed by 0.01 to 0.04 eV (2 to 28%) at the main site, and by up to 0.09 eV at others."]}, "run_times": ["r²SCAN relaxation of the perfect crystal, in VASP (8 atoms): 614 s on 16 vCPUs (AMD EPYC).", "r²SCAN relaxation of a fault, with single points of it and of the perfect crystal, in VASP (24 atoms): 585 s on 32 vCPUs (AMD EPYC).", "a search of a guest's sites and forms on the learned potential PET-MAD (288 atoms): 99 s on 16 vCPUs (Intel Xeon).", "r²SCAN runs of the wide cell without a guest, in VASP, 2 runs (288 atoms): 1,074 to 6,563 s each on 32 vCPUs (AMD EPYC).", "r²SCAN relaxation and single point of a guest at one site, in VASP, 42 runs (288 atoms): 2,370 to 16,480 s each on 32 vCPUs (AMD EPYC, Intel Xeon).", "HSE06 single points on r²SCAN's structures, in VASP, 4 runs (288 atoms): 2,199 to 2,646 s each on 32 vCPUs (AMD EPYC, Intel Xeon).", "PBEsol search for the perfect crystal's volume, in VASP (8 atoms): 41 s on 16 vCPUs (AMD EPYC).", "PBEsol single points on r²SCAN's structures, in VASP, 4 runs (288 atoms): 385 to 2,637 s each on 32 vCPUs (AMD EPYC)."]}